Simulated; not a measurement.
{"property": "nucleation of a metal on a surface: a small cluster, flat against heaped", "metal": "Ag", "atoms": 2, "substrate": "monolayer WSe₂", "series": ["Ag clusters on monolayer WSe₂, by the number of atoms", "Clusters of 2 atoms on monolayer WSe₂, by the metal", "Clusters of 2 Ag atoms, by the substrate"], "slab": "It's one free-standing layer. Its cell has 48 atoms.", "method": "Plane-wave PAW DFT, with a dipole correction, a 2×2 k-mesh and 0.03 eV of Gaussian smearing, from which the energies are extrapolated to none. r²SCAN+rVV10 (cutoff 450 eV) chose the structures. PBEsol (420 eV) and rev-vdW-DF2 (420 eV) relaxed those again wherever they give a value, with no wider search. Each of these has its own lattice constant. HSE06+D3(BJ) (420 eV) gives single points on r²SCAN+rVV10's structures. In the DFT code each final energy had a search for lower electronic states with collinear spins, which doesn't try every magnetic order. There is no spin–orbit, zero-point or thermal term, and no vibrations were calculated. The free atom is in each method's lowest state, which needn't be the real atom's.", "search": "The learned potentials PET-MAD-S v1.6.0 and PET-OMat-S v1.0.0 (with D3) and a third one relaxed 350 random, grown and altered starts, and any that split or came within 4.3 Å of its periodic image was dropped. r²SCAN+rVV10 at 450 eV on a 1×1 k-mesh shifted off Γ began to relax 14 of their low structures, and went on with 7, of which 4 had the full settings. A potential also chose some of the relaxations' steps, but every structure here ends on DFT's own forces (at most 0.06 eV/Å, or 0.08 in the other relaxed methods).", "definitions": "A cluster is heaped if an atom sits on top of others, or stands over 1.2 Å above one and clearly further from the slab, so an upright one counts. Any other is called flat, and can be tilted, puckered or even three-dimensional. Either may be a saddle. One under which a bond of the slab has parted counts apart, as reacted. Reactions, alloying and defects weren't searched for. But for their difference, the energies are of the lower of flat and heaped, and a positive binding is a gain.", "known_errors": "This method missed our own marks against measurements. In r²SCAN+rVV10, dimers' binding on metals had a median error of 47% (0.09 eV; always guessing the measured median gives 34%), too strong in 6 of 14, with the right sign in 10 of 11 changes over 0.1 eV. Lone atoms' binding, nearly all on metals, had a median error of 26% (0.53 eV; always guessing the measured median gives 15%), too strong in 21 of 26, with the right sign in 48 of 62 changes over 0.1 eV. Whether the flat cluster of six is the lower gave the observed wetting in 50 of 59 pairs, and wrongly said 'wets' in 9 and 'does not wet' in 0, while guessing that metals alone are wetted gets 50. No nitride, silica or passivated face was among these. A search of twice the effort from another seed, on 25 random pairs of this sort, ended over 0.1 eV lower for 8 of 129 structures and as much higher for 1 (by at most 1.2 eV, or 11% of that one's binding against free atoms). It found 6 forms that the first hadn't, and missed 3. With a denser mesh (and a metal one layer thicker) or a wider sheet, the binding per atom of 12 clusters of four against free atoms moved by at most 0.09 eV (2%). Heaped less flat moved by at most 0.11 eV (10% of its mean size), but for one case whose new search missed the lowest heap, by 2.0 eV.", "energies_eV": {"heaped less flat, for the whole cluster (positive if flat is lower)": {"r²SCAN+rVV10": 0.04, "PBEsol": 0.0, "rev-vdW-DF2": -0.04, "HSE06+D3(BJ)": 0.09}, "binding per atom, against lone adatoms": {"r²SCAN+rVV10": 0.6, "PBEsol": 0.61, "rev-vdW-DF2": 0.61, "HSE06+D3(BJ)": 0.56}, "binding of the last atom, against a lone adatom": {"r²SCAN+rVV10": 1.19, "PBEsol": 1.21, "rev-vdW-DF2": 1.22, "HSE06+D3(BJ)": 1.11}, "energy per atom over the bulk metal": {"r²SCAN+rVV10": 1.87, "PBEsol": 1.79, "rev-vdW-DF2": 1.57}, "binding per atom, against free atoms": {"r²SCAN+rVV10": 1.3, "PBEsol": 1.3, "rev-vdW-DF2": 1.2, "HSE06+D3(BJ)": 1.32}}, "agreement_on_the_sign": {"heaped less flat, for the whole cluster (positive if flat is lower)": "too close to tell, as a value is within 0.05 eV of zero", "binding per atom, against lone adatoms": "all 4 methods agree"}, "structures_in_r²SCAN+rVV10": {"surface_cell_ang": [[13.2, 0.0], [6.6, 11.43]], "flat": {"shape": "a line", "raised_atoms": 0, "distances_between_neighbours_ang": [2.58], "each_atom's_nearest_in_the_slab_ang": ["Se 2.83", "Se 2.91, Se 3.13, Se 3.14"], "heights_over_the_clean_slab's_highest_atom_but_H_ang": [2.47, 2.38], "largest_move_of_a_slab_atom_but_H_ang": 0.03, "bader_charge_e": 0.14, "atoms'_Hirshfeld_moments_muB": [0.0, 0.0], "moment_of_the_cell_muB": 0.0, "highest_filled_and_lowest_empty_level_on_the_mesh_from_the_vacuum_eV": [-4.74, -3.64], "binding_within_the_cluster_lifted_off_and_frozen_eV": 1.77, "binding_of_that_frozen_cluster_to_the_slab_eV": 0.84, "distance_to_its_periodic_image_ang": 11.0, "atoms_from_its_middle_ang": ["Ag 0.00 -1.29 0.05", "Ag 0.00 1.29 -0.05"], "nearest_slab_atoms_ang": ["Se 0.00 -2.71 -2.40", "Se 0.00 2.99 -2.41", "Se 1.67 0.14 -2.43", "Se -1.68 0.14 -2.43"]}, "heaped": {"shape": "a line", "raised_atoms": 1, "distances_between_neighbours_ang": [2.54], "each_atom's_nearest_in_the_slab_ang": ["Se 4.62", "Se 2.64"], "heights_over_the_clean_slab's_highest_atom_but_H_ang": [4.33, 2.28], "largest_move_of_a_slab_atom_but_H_ang": 0.02, "bader_charge_e": 0.0, "atoms'_Hirshfeld_moments_muB": [0.0, 0.0], "moment_of_the_cell_muB": 0.0, "highest_filled_and_lowest_empty_level_on_the_mesh_from_the_vacuum_eV": [-4.96, -3.61], "binding_within_the_cluster_lifted_off_and_frozen_eV": 1.78, "binding_of_that_frozen_cluster_to_the_slab_eV": 0.78, "distance_to_its_periodic_image_ang": 12.1, "atoms_from_its_middle_ang": ["Ag -0.65 0.38 1.02", "Ag 0.65 -0.38 -1.02"], "nearest_slab_atoms_ang": ["Se 1.77 -1.04 -3.32", "Se 0.13 1.82 -3.30", "Se -1.53 -1.04 -3.30"]}}, "states_in_HSE06+D3(BJ)": {"flat": {"moment_of_the_cell_muB": 0.0, "highest_filled_and_lowest_empty_level_on_the_mesh_from_the_vacuum_eV": [-4.76, -3.38]}, "heaped": {"moment_of_the_cell_muB": 0.0, "highest_filled_and_lowest_empty_level_on_the_mesh_from_the_vacuum_eV": [-5.02, -3.4]}, "clean slab": {"band_edges_from_the_vacuum_on_a_3x3_mesh_through_Gamma_eV": [-5.48, -3.44]}, "D3's_part_of_heaped_less_flat_which_can_jump_with_coordination_eV": 0.26}, "lone_adatom": {"binding_against_the_free_atom_eV": {"r²SCAN+rVV10": 0.71, "PBEsol": 0.69, "rev-vdW-DF2": 0.59, "HSE06+D3(BJ)": 0.76}, "in_r²SCAN+rVV10": {"each_atom's_nearest_in_the_slab_ang": ["Se 2.88, Se 2.88, Se 2.88"], "heights_over_the_clean_slab's_highest_atom_but_H_ang": [2.17], "largest_move_of_a_slab_atom_but_H_ang": 0.01, "bader_charge_e": 0.12, "atoms'_Hirshfeld_moments_muB": [0.5], "moment_of_the_cell_muB": 1.0, "highest_filled_and_lowest_empty_level_on_the_mesh_from_the_vacuum_eV": [-4.29, -3.78]}}, "free_atom's_unpaired_electrons": {"r²SCAN+rVV10": 1.0, "PBEsol": 1.0, "rev-vdW-DF2": 1.0, "HSE06+D3(BJ)": 1.0}, "bulk_metal_cohesive_energy_eV": {"r²SCAN+rVV10": 3.17, "PBEsol": 3.09, "rev-vdW-DF2": 2.77}, "clean_slab_in_r²SCAN+rVV10": {"band_edges_from_the_vacuum_on_a_3x3_mesh_through_Gamma_eV": [-5.35, -3.64]}, "run_times": ["relaxations with a learned potential, and not DFT, 5 runs (49 to 50 atoms): 1 to 6 s each on one shared H100.", "search for a cluster's structures on the learned potential PET-MAD-S v1.6.0, 2 runs (49 to 50 atoms): 103 to 189 s each on 8 vCPUs (AMD EPYC).", "search for a cluster's structures on the learned potential PET-OMat-S v1.0.0, 2 runs (49 to 50 atoms): 82 to 116 s each on 8 vCPUs (AMD EPYC).", "r²SCAN+rVV10 points of a first look at a cluster, in the DFT code, 6 runs (49 to 50 atoms): 67 to 154 s each on 8 vCPUs (AMD EPYC).", "r²SCAN+rVV10 points of a first look at a cluster (first steps chosen on PET-MAD-S v1.6.0, corrected to them), in the DFT code, 4 runs (49 to 50 atoms): 93 to 158 s each on 8 vCPUs (AMD EPYC).", "r²SCAN+rVV10 points of a first look at a cluster (first steps chosen on PET-OMat-S v1.0.0, corrected to them), in the DFT code, 10 runs (49 to 50 atoms): 91 to 152 s each on 8 vCPUs (AMD EPYC).", "r²SCAN+rVV10 points that relax a cluster (first steps chosen on PET-OMat-S v1.0.0, corrected to them), in the DFT code (50 atoms): 36 s on 8 vCPUs (AMD EPYC).", "r²SCAN+rVV10 points that relax a cluster, with the search for lower states (first steps chosen on PET-MAD-S v1.6.0, corrected to them), in the DFT code, 3 runs (49 to 50 atoms): 229 to 419 s each on 16 vCPUs (AMD EPYC).", "r²SCAN+rVV10 points that relax a cluster, with the search for lower states (first steps chosen on PET-OMat-S v1.0.0, corrected to them), in the DFT code (50 atoms): 285 s on 16 vCPUs (AMD EPYC).", "r²SCAN+rVV10 points that relax a cluster, with the search for lower states, in the DFT code, 2 runs (49 to 50 atoms): 215 to 349 s each on 16 vCPUs (AMD EPYC).", "PBEsol points that relax a cluster, with the search for lower states (first steps chosen on PET-OMat-S v1.0.0, corrected to them), in the DFT code (50 atoms): 104 s on 16 vCPUs (AMD EPYC).", "rev-vdW-DF2 points that relax a cluster, with the search for lower states (first steps chosen on PET-OMat-S v1.0.0, corrected to them), in the DFT code (50 atoms): 111 s on 16 vCPUs (AMD EPYC).", "HSE06+D3(BJ) single point of a cluster on its slab, with the search for lower states, in the DFT code, 2 runs (50 atoms): 42 to 44 s each on one H200.", "r²SCAN+rVV10 single points of a cluster lifted off its slab, with the search for lower states, in the DFT code, 2 runs (2 atoms): 28 to 32 s each on 8 vCPUs (AMD EPYC).", "PBEsol points that relax a cluster, with the search for lower states (first steps chosen on PET-MAD-S v1.6.0, corrected to them), in the DFT code (50 atoms): 104 s on 16 vCPUs (AMD EPYC).", "rev-vdW-DF2 points that relax a cluster, with the search for lower states (first steps chosen on PET-MAD-S v1.6.0, corrected to them), in the DFT code (50 atoms): 123 s on 16 vCPUs (AMD EPYC).", "r²SCAN+rVV10 scan of a sheet's lattice constant in the DFT code (3 atoms): 15 s on 8 vCPUs (AMD EPYC).", "r²SCAN+rVV10 relaxation of a clean slab (48 atoms): 223 s on 16 vCPUs (AMD EPYC).", "test of whether clusters break a slab's bonds, on the learned potential PET-MAD-S v1.6.0 (52 atoms): 93 s on 4 vCPUs (AMD EPYC).", "test of whether clusters break a slab's bonds, on the learned potential PET-OMat-S v1.0.0 (52 atoms): 67 s on 4 vCPUs (AMD EPYC).", "drawing of a cluster's random starts, 14 runs (49 to 54 atoms): 1 to 2 s each on 4 vCPUs (AMD EPYC).", "r²SCAN+rVV10 points that relax a cluster, in the DFT code (49 atoms): 200 s on 8 vCPUs (AMD EPYC).", "r²SCAN+rVV10 points that relax a cluster (first steps chosen on PET-MAD-S v1.6.0, corrected to them), in the DFT code (49 atoms): 78 s on 8 vCPUs (AMD EPYC).", "PBEsol scan of a sheet's lattice constant in the DFT code (3 atoms): 18 s on 8 vCPUs (AMD EPYC).", "PBEsol relaxation of a clean slab, 2 runs (48 atoms): 10 to 51 s each on 16 vCPUs (AMD EPYC).", "PBEsol points that relax a cluster, with the search for lower states, in the DFT code (49 atoms): 157 s on 16 vCPUs (AMD EPYC).", "rev-vdW-DF2 scan of a sheet's lattice constant in the DFT code (3 atoms): 22 s on 8 vCPUs (AMD EPYC).", "rev-vdW-DF2 relaxation of a clean slab, 2 runs (48 atoms): 14 to 85 s each on 16 vCPUs (AMD EPYC).", "rev-vdW-DF2 points that relax a cluster, with the search for lower states, in the DFT code (49 atoms): 154 s on 16 vCPUs (AMD EPYC).", "HSE06+D3(BJ) single point of a cluster on its slab, with the search for lower states, in the DFT code (49 atoms): 34 s on one H100.", "r²SCAN+rVV10 single point of a clean slab, with the search for lower states, in the DFT code (48 atoms): 201 s on 16 vCPUs (AMD EPYC).", "r²SCAN+rVV10 states of a free atom in the DFT code (1 atoms): 28 s on 8 vCPUs (AMD EPYC).", "r²SCAN+rVV10 relaxation of a bulk metal in the DFT code (1 atoms): 8 s on 8 vCPUs (AMD EPYC).", "r²SCAN+rVV10 single point of a clean slab, for its band edges, in the DFT code (48 atoms): 7 s on one H200.", "PBEsol single point of a clean slab, with the search for lower states, in the DFT code (48 atoms): 54 s on 16 vCPUs (AMD EPYC).", "PBEsol states of a free atom in the DFT code (1 atoms): 9 s on 8 vCPUs (AMD EPYC).", "PBEsol relaxation of a bulk metal in the DFT code (1 atoms): 8 s on 8 vCPUs (AMD EPYC).", "rev-vdW-DF2 single point of a clean slab, with the search for lower states, in the DFT code (48 atoms): 63 s on 16 vCPUs (AMD EPYC).", "rev-vdW-DF2 states of a free atom in the DFT code (1 atoms): 23 s on 8 vCPUs (AMD EPYC).", "rev-vdW-DF2 relaxation of a bulk metal in the DFT code (1 atoms): 6 s on 8 vCPUs (AMD EPYC).", "HSE06+D3(BJ) single point of a clean slab, with the search for lower states, in the DFT code (48 atoms): 40 s on one H200.", "HSE06+D3(BJ) states of a free atom in the DFT code (1 atoms): 20 s on 8 vCPUs (AMD EPYC).", "HSE06+D3(BJ) single point of a clean slab, for its band edges, in the DFT code (48 atoms): 12 s on one H200."]}